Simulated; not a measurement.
{"formula": "LaHf2Sn", "space_group": "Cmcm", "property": "plasma frequency and Fermi velocity", "method": {"name": "r²SCAN", "program": "The DFT code and BoltzTraP2 26.3.1", "known_error": "In our tests on 28 metals, its plasma frequencies missed the measured ones by 13% in the median and were mostly too high, most of all in the magnets Fe and FeSn, at 1.7 and 2.6 times the measured."}, "notes": ["BoltzTraP2 interpolated the bands from 1530 irreducible k-points. The sums over the Fermi surface are at 300 K, without spin–orbit coupling. The plasma frequency is Drude's, unscreened. All electrons are taken to have one mean free path λ, which isn't calculated. Correlations that make electrons heavier are left out.", "These are the figures of the magnetic order that is given, and can change much with that order.", "The remaining notes are on the crystal's structure and ground state.", "r²SCAN can give a metal moments that are too large, or that the real one lacks, and can choose the wrong order."], "caution": "The crystal's structure or ground state is in some doubt; see the notes after the results.", "structure": {"cell": {"a": 4.476, "b": 21.922, "c": 4.475}, "sites": [["La", "4c", 0, 0.1919, 0.25], ["Hf", "4c", 0, 0.5481, 0.25], ["Hf", "4c", 0, 0.9529, 0.25], ["Sn", "4c", 0, 0.352, 0.25]], "relaxed_in": "r²SCAN", "starting_structure": "a guess, made by putting other elements into another crystal's structure, and relaxing or resizing it with learned potentials"}, "values": {"plasma_frequency_eV": 1.67, "rms_fermi_velocity_1e5_m_per_s": 2.33, "resistivity_times_mean_free_path_1e-16_ohm_m2": 46.3, "lowest_plasma_frequency_eV": 1.02, "highest_plasma_frequency_eV": 1.92, "resistivity_times_mean_free_path_along_best_axis_1e-16_ohm_m2": 34.6, "resistivity_times_mean_free_path_along_worst_axis_1e-16_ohm_m2": 103}, "ground_state": {"method": "r²SCAN", "program": "dft", "energy_above_hull_meV_per_atom": 0, "magnetic_order": "antiferromagnetic", "kind_of_order_is_decided_in_this_method": false}, "notes_on_the_results": {"notes": ["The plasma frequency is 1.92 eV along a, 1.89 along c and 1.02 along b, with a root mean square of 1.67. On their own k-mesh, these sums have 0.54 states per eV and atom at the Fermi level.", "The resistivity times λ is 34.6 × 10⁻¹⁶ Ω m² along a, 38.2 along c and 103 along b, with a harmonic mean of 46.3.", "The remaining notes are on the crystal's structure and ground state.", "The magnetic order is undecided, since the lowest states are too close to rank with confidence."]}, "run_times": {"this_property": ["r²SCAN single point with band energies, 11 runs (16 atoms, 216 k-points, spin-polarised): from 53 s (bands at 55 k-points) to 3.6 min (bands at 320 k-points) on 16 vCPUs (AMD EPYC), summing to 27 min.", "BoltzTraP2, band interpolation and Boltzmann transport, 5 runs (16 atoms, 20 bands): from 4 s (55 irreducible k-points) to 20 s (1,530 irreducible k-points) on 4 vCPUs (AMD EPYC), summing to 40 s.", "Together these used 7.2 vCPU-hours."]}}